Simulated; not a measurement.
{"property": "how strain changes a point defect's energies", "host": "silicon", "formula": "Si", "defect": "As on a site of Si paired with an interstitial Cl", "symbol": "As_Si–Cl_i", "method": "Plane-wave PAW DFT, in a supercell of 256 sites with one k-point away from Γ, Gaussian smearing of 0.01 eV and no symmetry, at 0 K and without vibrations, dispersion or spin–orbit coupling. Each charge starts from its own lowest site, structure and spin, which a search of many sites, rebonded shapes and random moves had found in r²SCAN and HSE06, without strain and with an older build. Other low shapes or spins were tried again here, and any that came lower was taken. HSE06 relaxed the atoms to 0.005 eV/Å without strain, and to 0.01 at each strain of the series. DD-r²SCAN and r²SCAN each moved the atoms again, without strain. Each method has its own lattice and elastic constants, and its cutoff's middle is 390 eV in HSE06, 450 eV in DD-r²SCAN and 450 eV in r²SCAN. DD-r²SCAN is a dielectric-dependent global hybrid on r²SCAN, whose 8.5% of exact exchange is the inverse of r²SCAN's optical permittivity. G₀W₀ gives only the slope of the host's gap, on r²SCAN's orbitals and lattice and among 6×6×6 k-points, and warned that its gap or screening isn't converged. Each relaxed cell was searched for lower electronic states. A strained one starts from the unstrained structure and magnetic order, so another form may come lower under strain. Dipoles come from the stress less the perfect supercell's, averaged over the defect's own symmetry. Charged formation energies have Kumagai and Oba's correction, with r²SCAN's static permittivity and its slope in the strain. Their dipoles take the band edge's own slope, in place of the program's estimated offset.", "known_error": "Against measurements, and as a share of their mean size, HSE06 missed the volumes of 12 dopants in Si, Ge, GaAs and diamond by 20% on average, the pressure shifts of 16 levels in Si, Ge, GaAs and InP by 19%, and the traceless dipoles of 6 defects in Si and diamond by 26%, with every clear sign right. Most of those levels' shifts are largely the band's own. No other host was checked, and so no oxide or nitride.", "definitions": "Strain and stress are positive in tension. The conventional cell's a lies along x and its b in the plane of x and y, and tensors are listed as xx, yy, zz, yz, xz and xy. The elastic dipole is minus the formation energy's slope in the strain, with the atoms' chemical potentials fixed. The relaxation volume is that energy's slope in the pressure, where 1 Å³ is 6.24 meV/GPa. It's the crystal's change of volume at a fixed number of sites. An atom's listed neighbours are only its nearest, and may leave out bonds that are over about a tenth longer. A charged defect's values depend on where its electrons go, and have the Fermi level tied to the valence band's top unless they name the conduction band. Where a strain splits either edge, dipoles and slopes take its mean, while the series takes the highest valence state and the lowest conduction one. Under biaxial strain the crystal is a film on the named plane with a free face, and under uniaxial stress a bar along the named direction with free sides, both by linear elasticity. Slopes are for the printed orientation under each equivalent plane or direction. The series takes at each sign the one that lowers the energy most, as if the defect could turn. Each charge is oriented and turned by itself, so the difference of two charges' printed slopes needn't be a level's.", "notes": ["At the charge +2: In the search this pair lay above its separated parts at every Fermi level, so it isn't bound, and would last only while they can't move.", "At a biaxial strain of -2% in HSE06, the charge 0 may have changed its form, as an atom moved 0.38 Å."], "host_crystal": {"space_group": "Fd-3m", "a_b_c_Å": {"HSE06": [5.439, 5.439, 5.439], "DD-r²SCAN": [5.438, 5.438, 5.438], "r²SCAN": [5.444, 5.444, 5.444]}, "volume_per_atom_Å3": {"HSE06": 20.11, "DD-r²SCAN": 20.1, "r²SCAN": 20.17}, "bulk_modulus_GPa": {"HSE06": 98, "DD-r²SCAN": 99, "r²SCAN": 97}, "elastic_constants_in_HSE06_GPa": {"C11": 169, "C12": 63, "C44": 81}, "band_gap_eV": {"HSE06": 1.14, "DD-r²SCAN": 1.13, "r²SCAN": 0.77}, "gap_under_pressure_meV_per_GPa": {"HSE06": -17.8, "DD-r²SCAN": -17.0, "r²SCAN": -17.7, "G₀W₀": -15.4}, "dipole_to_add_per_unit_charge_for_the_conduction_band_in_HSE06_eV": [-1.7, -1.7, -1.7, 0.0, 0.0, 0.0]}, "states": [{"charge": 2, "net_spin_μB": 0, "structure_in_HSE06": {"point_group_within_0.04_Å": "1", "in_words": "One Cl lies between the sites, with 2 Si at 2.13 to 2.15 Å. One As has 4 Si at 2.38 to 2.45 Å, and lies 0.22 Å from a site of Si, which in the perfect crystal has 4 neighbours at a mean 2.35 Å. One Si has 1 Cl at 2.13 Å, 2 Si at 2.31 to 2.37 Å and 1 As at 2.39 Å, and lies 0.80 Å from a site of Si, which in the perfect crystal has 4 neighbours at a mean 2.35 Å. The host's other largest moves are Si by 0.80 Å, Si by 0.33 Å and Si by 0.33 Å.", "nearest_atoms_Å": ["Si 0.18 -1.04 0.20", "Cl -1.45 0.25 0.68", "As 1.27 0.79 -0.88", "Si -2.07 1.31 2.45", "Si 1.22 -1.99 2.03", "Si -1.57 -2.11 -0.98", "Si 2.61 -0.61 -2.26", "Si 2.51 2.21 0.65", "Si -0.31 2.20 -2.11", "Si -3.21 2.42 0.69"]}, "elastic_dipole_eV": {"HSE06": [14.2, 14.1, 14.1, 7.3, -6.1, -7.2], "DD-r²SCAN": [14.5, 14.4, 14.4, 7.6, -6.3, -7.5], "r²SCAN": [14.4, 14.3, 14.4, 7.5, -6.2, -7.4]}, "relaxation_volume_Å3": {"HSE06": 23.1, "DD-r²SCAN": 23.4, "r²SCAN": 23.8}, "relaxation_volume_with_the_Fermi_level_at_the_conduction_band_Å3": {"HSE06": 17.4, "DD-r²SCAN": 18.0, "r²SCAN": 18.1}, "slopes_of_the_formation_energy": {"meV_per_%_of_biaxial_strain": {"(0 0 1), (0 1 0)": {"HSE06": -178, "DD-r²SCAN": -184, "r²SCAN": -183}, "(1 0 0)": {"HSE06": -176, "DD-r²SCAN": -182, "r²SCAN": -181}}, "meV_per_%_of_strain_under_uniaxial_stress": {"[1 1 0]": {"HSE06": -7, "DD-r²SCAN": -6, "r²SCAN": -7}, "[1 -1 0], [0 1 1]": {"HSE06": -160, "DD-r²SCAN": -166, "r²SCAN": -164}, "[1 0 -1]": {"HSE06": -148, "DD-r²SCAN": -154, "r²SCAN": -152}, "[1 0 1]": {"HSE06": -18, "DD-r²SCAN": -19, "r²SCAN": -20}, "[0 1 -1]": {"HSE06": -4, "DD-r²SCAN": -4, "r²SCAN": -5}}}}, {"charge": 0, "net_spin_μB": 0, "structure_in_HSE06": {"point_group_within_0.04_Å": "m", "in_words": "One Cl lies between the sites, with 1 Si at 2.06 Å. One As lies between the sites, with 3 Si at 2.38 to 2.40 Å and 1 Cl at 2.71 Å. A site of Si, which in the perfect crystal has 4 neighbours at a mean 2.35 Å, is empty, with 3 Si at 2.51 to 2.53 Å and 1 Si at 3.11 Å from its middle. The host's other largest moves are Si by 0.76 Å and Si by 0.32 Å.", "nearest_atoms_Å": ["Cl -0.87 0.43 0.88", "As 0.89 -0.65 -0.89", "Si -1.82 1.99 1.82", "Si 1.48 1.58 -1.48", "Si -1.34 -1.30 -1.51", "Si 1.51 -1.30 1.34", "Si -2.95 0.30 2.95"]}, "elastic_dipole_eV": {"HSE06": [13.3, 11.9, 13.3, 7.3, -9.4, -7.3], "DD-r²SCAN": [13.7, 12.4, 13.7, 7.9, -9.8, -7.9], "r²SCAN": [13.5, 12.3, 13.5, 7.6, -9.5, -7.6]}, "relaxation_volume_Å3": {"HSE06": 21.0, "DD-r²SCAN": 21.5, "r²SCAN": 21.7}, "slopes_of_the_formation_energy": {"meV_per_%_of_biaxial_strain": {"(0 0 1), (1 0 0)": {"HSE06": -153, "DD-r²SCAN": -161, "r²SCAN": -159}, "(0 1 0)": {"HSE06": -178, "DD-r²SCAN": -183, "r²SCAN": -180}}, "meV_per_%_of_strain_under_uniaxial_stress": {"[1 1 0], [0 1 -1]": {"HSE06": 6, "DD-r²SCAN": 8, "r²SCAN": 6}, "[1 -1 0], [0 1 1]": {"HSE06": -149, "DD-r²SCAN": -159, "r²SCAN": -155}, "[1 0 -1]": {"HSE06": -183, "DD-r²SCAN": -189, "r²SCAN": -185}, "[1 0 1]": {"HSE06": 17, "DD-r²SCAN": 18, "r²SCAN": 17}}}}], "levels": [{"transition": "(+2/0)", "above_the_valence_band_eV": {"HSE06": 0.45, "DD-r²SCAN": 0.42, "r²SCAN": 0.21}, "growth_of_its_distance_from_the_valence_band_meV_per_GPa": {"HSE06": -7, "DD-r²SCAN": -6, "r²SCAN": -7}, "growth_of_its_distance_from_the_conduction_band_meV_per_GPa": {"HSE06": -11, "DD-r²SCAN": -11, "r²SCAN": -11}}], "agreement_of_the_methods": "Each of the defect's volumes and slopes has 3 methods. Of the 16 that aren't close to zero, they agree on every sign, and their range is a median 4% of the largest size. They agree on the order of the charges' volumes.", "series_in_HSE06": {"hydrostatic_pressure": {"volume_change_%": [-1.5, 0.0, 1.5], "pressure_GPa": [1.52, 0.0, -1.42], "band_gap_eV": [1.109, 1.136, 1.162], "charge_+2": {"change_in_formation_energy_meV": [214, 0, -210], "the_same_at_the_conduction_band_meV": [160, 0, -158], "mean_distance_from_Cl_to_its_2_nearest_Si_Å": [2.136, 2.14, 2.144], "mean_distance_from_As_to_its_4_nearest_Si_Å": [2.4, 2.412, 2.424]}, "charge_0": {"change_in_formation_energy_meV": [194, 0, -191], "mean_distance_from_Cl_to_its_1_nearest_Si_Å": [2.058, 2.059, 2.06], "mean_distance_from_As_to_its_3_nearest_Si_Å": [2.384, 2.394, 2.404]}, "(+2/0)_above_the_valence_band_eV": [0.436, 0.447, 0.456]}, "biaxial_strain_on_(0 0 1)_unless_another_is_named": {"strain_%": [-2.0, -1.0, 0.0, 1.0, 2.0], "stress_GPa": [-3.92, -1.9, 0.0, 1.8, 3.49], "volume_change_per_unit_strain": 1.26, "band_gap_eV": [0.89, 1.015, 1.136, 0.965, 0.799], "rise_of_the_valence_top_beyond_its_mean_slope_meV": [97, 46, 0, 86, 169], "what_spin–orbit_coupling_would_add_to_that_rise_meV": [0, 0, 0, -14, -16], "charge_+2": {"plane": ["(1 0 0)", "(1 0 0)", null, "(0 0 1)", "(0 0 1)"], "change_in_formation_energy_meV": [538, 266, 0, -8, -25], "the_same_at_the_conduction_band_meV": [46, 24, 0, -351, -699], "mean_distance_from_Cl_to_its_2_nearest_Si_Å": [2.135, 2.137, 2.14, 2.143, 2.147], "mean_distance_from_As_to_its_4_nearest_Si_Å": [2.39, 2.401, 2.412, 2.423, 2.434]}, "charge_0": {"plane": ["(0 0 1)", "(0 0 1)", null, "(0 1 0)", "(0 1 0)"], "change_in_formation_energy_meV": [282, 146, 0, -180, -365], "mean_distance_from_Cl_to_its_1_nearest_Si_Å": [2.058, 2.058, 2.059, 2.06, 2.061], "mean_distance_from_As_to_its_3_nearest_Si_Å": [2.378, 2.386, 2.394, 2.402, 2.411]}, "(+2/0)_above_the_valence_band_eV": [0.318, 0.386, 0.447, 0.361, 0.277]}, "uniaxial_stress_along_[1 1 0]_unless_another_is_named": {"strain_%": [-1.0, 0.0, 1.0], "stress_GPa": [-1.76, 0.0, 1.7], "volume_change_per_unit_strain": 0.59, "band_gap_eV": [1.027, 1.136, 1.048], "rise_of_the_valence_top_beyond_its_mean_slope_meV": [74, 0, 40], "what_spin–orbit_coupling_would_add_to_that_rise_meV": [-13, 0, -5], "charge_+2": {"direction": ["[0 1 -1]", null, "[1 -1 0]"], "change_in_formation_energy_meV": [150, 0, -82], "the_same_at_the_conduction_band_meV": [-68, 0, -258], "mean_distance_from_Cl_to_its_2_nearest_Si_Å": [2.14, 2.14, 2.143], "mean_distance_from_As_to_its_4_nearest_Si_Å": [2.407, 2.412, 2.417]}, "charge_0": {"direction": ["[1 0 1]", null, "[1 0 -1]"], "change_in_formation_energy_meV": [-21, 0, -182], "mean_distance_from_Cl_to_its_1_nearest_Si_Å": [2.058, 2.059, 2.059], "mean_distance_from_As_to_its_3_nearest_Si_Å": [2.386, 2.394, 2.393]}, "(+2/0)_above_the_valence_band_eV": [0.361, 0.447, 0.396]}}, "run_times": ["r²SCAN relaxation and search for lower states of the perfect supercell, in the DFT code (256 atoms): 158 s on 16 vCPUs (AMD EPYC).", "r²SCAN relaxation, in the DFT code, 4 runs (257 atoms): 101 to 401 s each on 8 vCPUs (AMD EPYC, Intel Xeon).", "HSE06 relaxation and search for lower states of the perfect supercell, in the DFT code (256 atoms): 30 s on one H200.", "HSE06 relaxation and search for lower states, in the DFT code, 2 runs (257 atoms): 44 to 45 s each on one H200.", "HSE06 relaxations and searches for lower states under strain of the perfect supercell, in the DFT code, 3 runs (256 atoms): 59 to 105 s each on one H100.", "HSE06 relaxations and searches for lower states under strain of the perfect supercell, in the DFT code, 5 runs (256 atoms): 56 to 110 s each on one H200.", "HSE06 relaxations and searches for lower states under strain, in the DFT code, 2 runs (257 atoms): 252 to 273 s each on one H200.", "DD-r²SCAN relaxation and search for lower states of the perfect supercell, in the DFT code (256 atoms): 47 s on one H200.", "DD-r²SCAN relaxation and search for lower states, in the DFT code, 2 runs (257 atoms): 61 to 62 s each on one H200.", "r²SCAN relaxation and search for lower states, in the DFT code, 2 runs (257 atoms): 216 to 409 s each on 16 vCPUs (Intel Xeon)."]}